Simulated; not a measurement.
{"material": "P4mm PbTiO₃(100) on P4₂/nmc ZrO₂(001)", "family": "junctions of semiconductors and insulators", "design": {"substrate": "ZrO2 P4_2/nmc", "film": "PbTiO3", "fit": 1}, "method": "One abrupt interface between two stoichiometric slabs in vacuum, at 0 K, with the film strained to the substrate. Each crystal was relaxed beforehand in r²SCAN+rVV10 in VASP. The learned potential PET-MAD ranked its faces and endings, and with D3 chose the arrangement, and but for a ferromagnet set the film's thinning and inner displacements and each slab's far face, which DFT holds as they are. r²SCAN+rVV10 in our DFT code (PAW, 480 eV, dipole correction) relaxed up to 6 Å on each side of the interface, and the same atoms of each slab alone, for up to three pairs of endings. The values are those of the pair with the highest work of separation less what its two cuts cost in the potential. Band edges are those of the unstrained bulk crystals in HSE06, plus any spin–orbit shift from r²SCAN in VASP, lined up by the atoms' potentials in each slab's middle, and followed to the interface along any field there.", "check_against_measurements": {"summary": "The valence offsets were compared with published measurements on 103 pairs, whatever face was measured, and the conduction offsets on 40, many of them derived from measured gaps. They were 0.91 and 0.93 eV off (root mean square). Half of the valence offsets were within 0.38 eV, but 19 missed by over 1 eV, and the worst by 3.9 eV. Sorted afterwards, those with a face that is said to be made neutral by a partly filled plane, or with a warning of a field, did no better than predicting no change, and those with a gap of over 6 eV were about 1.2 eV off. The work and the dipole are unchecked. About a fifth of the library was added after this comparison: most of its magnets, ordered alloys and semimetals, every crystal of over 24 atoms, and those with Pr, Nd or a noble gas.", "properties": {"valence offset": {"bar": "missed, with a mean error in a change of 0.92 eV, against a bar of 0.35 and 1.76 for predicting no change", "least_change_taken_as_resolved": "0.95 eV"}, "conduction offset": {"bar": "missed, with a mean error in a change of 0.70 eV, against a bar of 0.35 and 1.42 for predicting no change", "least_change_taken_as_resolved": "0.95 eV"}}}, "known_limit": "Where a line on other endings gives only their values, their warnings weren't printed. Such an ending may have a field, charge in its bands, next to no gap or rearranged atoms, as about half of those in a test of junctions did.", "warnings": ["Nothing tests whether the two crystals would react, or whether this interface could be grown. Other faces, endings or oxygen contents can give very different values."], "caution": "Some of these results are doubtful; see the notes after them.", "substrate": {"formula": "ZrO2", "space_group": "P4_2/nmc", "lattice_lengths_A": [3.596, 3.596, 5.201], "face": "(001)", "cells_in_the_ending": 1, "outer_planes_before_relaxing": "O, Zr at 1.0 Å, O at 2.1 Å, O at 2.6 Å", "hse06_gap_eV": 5.69, "spin_orbit_coupling_included": true, "bare_ionisation_energy_eV": 8.9, "bare_electron_affinity_eV": 3.21}, "film": {"formula": "PbTiO3", "space_group": "P4mm", "lattice_lengths_A": [3.895, 3.895, 4.133], "face": "(100)", "cells_in_the_ending": 1, "outer_planes_before_relaxing": "TiO₂, PbO at 1.9 Å", "hse06_gap_eV": 2.86, "spin_orbit_coupling_included": true, "bare_ionisation_energy_eV": 6.21, "bare_electron_affinity_eV": 3.35}, "fit": "4 cells of PbTiO₃(100) on 5 of ZrO₂(001), with [001] along [120], in 64.7 Å² and 205 atoms; the film is strained by +3.2% and −2.7% in the plane and −0.3% along its normal", "values": {"valence_offset_eV": 1.92, "conduction_offset_eV": -0.91, "work_of_separation_J_per_m2": 1.6, "shortest_distance_across_A": 1.92, "interface_dipole_eV": -0.76, "alignment": "straddling (type I), with the lower conduction edge in PbTiO₃ and the higher valence edge in PbTiO₃"}, "standard_errors": {}, "definitions": {"valence_offset_eV": "The film's valence edge less the substrate's.", "conduction_offset_eV": "The film's conduction edge less the substrate's.", "work_of_separation_J_per_m2": "The energy to part the interface into two relaxed slabs, with the film still strained.", "shortest_distance_across_A": "The shortest distance between an atom of the substrate and one of the film.", "interface_dipole_eV": "How far joining raises the film's levels against the substrate's, from where a common vacuum level puts them."}, "search": ["the learned potential PET-MAD, with D3's dispersion, relaxed 64 placings of 2 pairs of endings, and has a work of separation of 1.64 J/m² for this one", "ZrO₂ ends, before relaxing and in one cell of its face, in O, Zr at 1.0 Å, O at 2.1 Å, O at 2.6 Å", "PbTiO₃ ends, before relaxing and in one cell of its face, in TiO₂, PbO at 1.9 Å"], "other_endings": ["in the same DFT with PbTiO₃ ending in PbO, TiO₂ at 1.9 Å, which ranks 1.25 J/m² behind: valence offset +3.69 eV, conduction offset +0.86 eV, dipole −0.01 eV and work of separation 0.34 J/m²"], "bonding": "shortest distance across 1.92 Å (Ti–O, the film's atom first); contacts within 1.17 times their covalent radii and 0.7 Å of both atoms' shortest: Ti–O 6.2 per nm² at 1.92–2.25 Å, O–Zr 4.6 per nm² at 1.97–2.22 Å", "structure": {"cell_A": [[3.596, 7.192, 0.0], [-7.192, 3.596, 0.0], [0.0, 0.0, 50.4]], "symbols": "O Zr O O Zr O O Zr O O Zr O O Zr O O Zr O O Zr O O Zr O O Zr O O Zr O O Zr O O Zr O O Zr O O Zr O O Zr O O Zr O O Zr O O Zr O O Zr O O Zr O O Zr O O Zr O O Zr O O Zr O O Zr O O Zr O O Zr O O Zr O O Zr O O Zr O O Zr O O Zr O O Zr O O Zr O O Zr O Pb O Ti O O Pb O Ti O O Pb O Ti O O Pb O Ti O O Pb O Ti O O Pb O Ti O O Pb O Ti O O Pb O Ti O O Pb O Ti O O Pb O Ti O O Pb O Ti O O Pb O Ti O O Pb O Ti O O Pb O Ti O O Pb O Ti O O Pb O Ti O O Pb O Ti O O Pb O Ti O O Pb O Ti O O Pb O Ti O O", "substrate_atoms": 105, "positions_from_the_learned_potential_A": [[-1.82, 3.6, 6.8], [-1.81, 5.4, 7.74], [-3.61, 5.4, 8.68], [-1.81, 3.6, 9.41], [-3.61, 3.6, 10.38], [-3.6, 5.4, 11.39], [-1.8, 3.6, 11.99], [-1.8, 5.39, 13.0], [-3.6, 5.39, 14.04], [-1.8, 3.6, 14.56], [-3.6, 3.6, 15.6], [-3.6, 5.39, 16.65], [-1.8, 3.6, 17.16], [-1.8, 5.39, 18.2], [-3.6, 5.33, 19.22], [-1.77, 3.61, 19.7], [-3.56, 3.61, 20.75], [-3.53, 5.46, 21.77], [-1.86, 3.61, 22.2], [-1.69, 5.28, 23.37], [-3.45, 5.15, 24.4], [-1.82, 7.2, 6.8], [-1.81, 9.0, 7.74], [-3.61, 9.0, 8.68], [-1.81, 7.2, 9.41], [-3.61, 7.19, 10.38], [-3.6, 8.99, 11.39], [-1.8, 7.19, 11.99], [-1.8, 8.99, 13.0], [-3.6, 8.99, 14.04], [-1.8, 7.19, 14.56], [-3.6, 7.19, 15.6], [-3.6, 8.99, 16.65], [-1.8, 7.19, 17.16], [-1.8, 8.99, 18.2], [-3.61, 8.93, 19.21], [-1.81, 7.18, 19.75], [-3.59, 7.31, 20.82], [-3.42, 9.08, 21.79], [-1.7, 7.14, 22.36], [-1.63, 8.98, 23.2], [-3.21, 8.61, 24.4], [-5.41, 3.6, 6.8], [-5.41, 5.4, 7.74], [-0.02, 1.81, 8.68], [-5.41, 3.6, 9.41], [3.58, 7.19, 10.38], [-0.01, 1.8, 11.39], [-5.4, 3.6, 11.99], [-5.39, 5.39, 13.0], [0.0, 1.8, 14.04], [-5.39, 3.6, 14.56], [0.0, 0.0, 15.6], [0.0, 1.8, 16.65], [-5.39, 3.6, 17.16], [-5.39, 5.39, 18.2], [-0.0, 1.79, 19.29], [-5.41, 3.58, 19.79], [0.05, 0.14, 20.91], [0.2, 1.95, 21.96], [-5.25, 3.64, 22.36], [-5.15, 5.49, 23.28], [-1.03, 3.61, 24.5], [1.78, 3.6, 6.8], [1.78, 5.4, 7.74], [-0.02, 5.4, 8.68], [1.78, 3.6, 9.41], [-0.02, 3.6, 10.38], [-0.01, 5.4, 11.39], [1.8, 3.6, 11.99], [1.8, 5.39, 13.0], [0.0, 5.39, 14.04], [-5.39, 7.19, 14.56], [0.0, 3.6, 15.6], [0.0, 5.39, 16.65], [-5.39, 7.19, 17.16], [1.8, 5.39, 18.2], [0.01, 5.43, 19.25], [-5.4, 7.18, 19.85], [-0.04, 3.63, 20.79], [0.13, 5.37, 21.86], [-5.12, 7.38, 22.66], [2.0, 5.53, 23.73], [0.06, 6.09, 24.35], [1.78, 7.2, 6.8], [-1.81, 1.8, 7.74], [-3.61, 1.81, 8.68], [1.78, 7.2, 9.41], [-0.02, 7.19, 10.38], [-0.01, 8.99, 11.39], [1.8, 7.19, 11.99], [-1.8, 1.8, 13.0], [-3.6, 1.8, 14.04], [1.8, 7.19, 14.56], [0.0, 7.19, 15.6], [-3.6, 1.8, 16.65], [1.8, 7.19, 17.16], [-1.8, 1.8, 18.2], [-3.59, 1.8, 19.24], [1.83, 7.19, 19.94], [-0.06, 7.13, 20.78], [0.16, 8.91, 21.8], [2.25, 7.29, 22.86], [-1.92, 1.96, 23.57], [-3.69, 2.12, 24.35], [2.84, 7.48, 43.55], [-4.66, 4.9, 43.6], [-4.97, 4.84, 41.77], [-5.57, 3.06, 41.74], [0.69, 2.26, 41.74], [-0.63, 0.33, 39.73], [-4.66, 4.9, 39.76], [-4.97, 4.85, 37.84], [-5.6, 3.08, 37.84], [0.68, 2.21, 37.84], [-0.6, 0.33, 35.9], [-4.68, 4.9, 35.9], [-4.97, 4.85, 33.96], [-5.6, 3.08, 33.96], [0.68, 2.21, 33.95], [-0.6, 0.33, 32.02], [-4.68, 4.9, 32.01], [-5.01, 4.81, 30.07], [-5.63, 3.09, 30.12], [0.68, 2.23, 30.21], [-0.48, 0.28, 27.7], [-4.94, 5.01, 28.13], [-4.67, 4.72, 26.21], [-5.56, 3.14, 26.33], [-5.96, 5.46, 25.09], [1.04, 3.89, 43.55], [-2.87, 8.49, 43.6], [-3.17, 8.44, 41.77], [-3.77, 6.66, 41.74], [2.49, 5.86, 41.74], [1.17, 3.93, 39.73], [-2.86, 8.5, 39.76], [-3.17, 8.44, 37.84], [-3.8, 6.67, 37.84], [2.48, 5.8, 37.84], [1.2, 3.92, 35.9], [-2.88, 8.5, 35.9], [-3.17, 8.44, 33.96], [-3.8, 6.67, 33.96], [2.48, 5.8, 33.95], [1.2, 3.92, 32.02], [-2.88, 8.5, 32.01], [-3.2, 8.5, 30.09], [-3.82, 6.71, 30.1], [2.44, 5.8, 30.13], [1.38, 3.86, 28.28], [-3.02, 8.63, 28.16], [-3.01, 8.21, 26.27], [-3.93, 6.73, 26.47], [2.14, 5.8, 25.87], [-0.76, 9.28, 43.55], [-1.07, 3.1, 43.6], [-1.37, 3.05, 41.77], [-1.97, 1.26, 41.74], [-2.9, 4.06, 41.74], [-4.23, 2.13, 39.73], [-1.07, 3.1, 39.76], [-1.37, 3.05, 37.84], [-2.0, 1.28, 37.84], [-2.92, 4.01, 37.84], [-4.2, 2.12, 35.9], [-1.08, 3.11, 35.9], [-1.37, 3.05, 33.96], [-2.0, 1.28, 33.96], [-2.92, 4.01, 33.95], [-4.2, 2.12, 32.02], [-1.08, 3.11, 32.01], [-1.34, 2.94, 30.07], [-2.04, 1.29, 30.19], [-2.9, 3.98, 29.97], [-0.59, 9.26, 28.05], [-0.88, 2.76, 28.15], [-1.37, 3.17, 26.33], [-1.62, 1.43, 25.77], [-2.95, 3.91, 26.69], [-2.56, 5.69, 43.55], [0.73, 6.7, 43.6], [0.42, 6.64, 41.77], [-0.18, 4.86, 41.74], [-1.11, 7.65, 41.74], [-2.43, 5.73, 39.73], [0.73, 6.7, 39.76], [0.43, 6.65, 37.84], [-0.2, 4.87, 37.84], [-1.12, 7.6, 37.84], [-2.4, 5.72, 35.9], [0.71, 6.7, 35.9], [0.43, 6.65, 33.96], [-0.2, 4.87, 33.96], [-1.12, 7.6, 33.95], [-2.4, 5.72, 32.02], [0.71, 6.7, 32.01], [0.46, 6.66, 30.04], [-0.2, 4.91, 29.99], [-1.13, 7.59, 30.06], [-2.32, 5.75, 28.34], [0.77, 6.86, 28.1], [0.33, 6.38, 26.24], [-0.32, 4.81, 26.72], [-1.28, 7.52, 26.31]], "relaxed_positions_A": [[-1.82, 3.6, 6.8], [-1.81, 5.4, 7.74], [-3.61, 5.4, 8.68], [-1.81, 3.6, 9.41], [-3.61, 3.6, 10.38], [-3.6, 5.4, 11.39], [-1.8, 3.6, 11.99], [-1.8, 5.39, 13.0], [-3.6, 5.39, 14.04], [-1.8, 3.6, 14.56], [-3.6, 3.6, 15.6], [-3.6, 5.39, 16.65], [-1.8, 3.6, 17.16], [-1.8, 5.39, 18.2], [-3.6, 5.34, 19.21], [-1.77, 3.61, 19.69], [-3.56, 3.61, 20.76], [-3.54, 5.46, 21.75], [-1.85, 3.61, 22.19], [-1.68, 5.28, 23.38], [-3.44, 5.16, 24.38], [-1.82, 7.2, 6.8], [-1.81, 9.0, 7.74], [-3.61, 9.0, 8.68], [-1.81, 7.2, 9.41], [-3.61, 7.19, 10.38], [-3.6, 8.99, 11.39], [-1.8, 7.19, 11.99], [-1.8, 8.99, 13.0], [-3.6, 8.99, 14.04], [-1.8, 7.19, 14.56], [-3.6, 7.19, 15.6], [-3.6, 8.99, 16.65], [-1.8, 7.19, 17.16], [-1.8, 8.99, 18.2], [-3.61, 8.92, 19.2], [-1.81, 7.18, 19.74], [-3.59, 7.31, 20.83], [-3.41, 9.08, 21.78], [-1.71, 7.14, 22.35], [-1.63, 8.98, 23.21], [-3.21, 8.61, 24.39], [-5.41, 3.6, 6.8], [-5.41, 5.4, 7.74], [-0.02, 1.81, 8.68], [-5.41, 3.6, 9.41], [3.58, 7.19, 10.38], [-0.01, 1.8, 11.39], [-5.4, 3.6, 11.99], [-5.39, 5.39, 13.0], [0.0, 1.8, 14.04], [-5.39, 3.6, 14.56], [0.0, 0.0, 15.6], [0.0, 1.8, 16.65], [-5.39, 3.6, 17.16], [-5.39, 5.39, 18.2], [-0.0, 1.8, 19.28], [-5.41, 3.58, 19.78], [0.06, 0.14, 20.92], [0.21, 1.95, 21.96], [-5.26, 3.64, 22.36], [-5.14, 5.49, 23.29], [-1.03, 3.62, 24.5], [1.78, 3.6, 6.8], [1.78, 5.4, 7.74], [-0.02, 5.4, 8.68], [1.78, 3.6, 9.41], [-0.02, 3.6, 10.38], [-0.01, 5.4, 11.39], [1.8, 3.6, 11.99], [1.8, 5.39, 13.0], [0.0, 5.39, 14.04], [-5.39, 7.19, 14.56], [0.0, 3.6, 15.6], [0.0, 5.39, 16.65], [-5.39, 7.19, 17.16], [1.8, 5.39, 18.2], [0.01, 5.42, 19.24], [-5.4, 7.18, 19.84], [-0.04, 3.63, 20.8], [0.12, 5.38, 21.85], [-5.13, 7.39, 22.65], [2.01, 5.54, 23.74], [0.06, 6.1, 24.34], [1.78, 7.2, 6.8], [-1.81, 1.8, 7.74], [-3.61, 1.81, 8.68], [1.78, 7.2, 9.41], [-0.02, 7.19, 10.38], [-0.01, 8.99, 11.39], [1.8, 7.19, 11.99], [-1.8, 1.8, 13.0], [-3.6, 1.8, 14.04], [1.8, 7.19, 14.56], [0.0, 7.19, 15.6], [-3.6, 1.8, 16.65], [1.8, 7.19, 17.16], [-1.8, 1.8, 18.2], [-3.59, 1.8, 19.23], [1.84, 7.19, 19.93], [-0.06, 7.13, 20.78], [0.14, 8.91, 21.79], [2.24, 7.29, 22.84], [-1.9, 1.96, 23.59], [-3.69, 2.15, 24.33], [2.83, 7.48, 43.55], [-4.67, 4.89, 43.6], [-4.97, 4.84, 41.77], [-5.57, 3.06, 41.74], [0.69, 2.26, 41.74], [-0.63, 0.33, 39.73], [-4.66, 4.9, 39.76], [-4.97, 4.85, 37.84], [-5.6, 3.07, 37.84], [0.68, 2.21, 37.84], [-0.6, 0.32, 35.9], [-4.68, 4.9, 35.9], [-4.97, 4.85, 33.96], [-5.6, 3.07, 33.96], [0.68, 2.21, 33.96], [-0.6, 0.32, 32.02], [-4.68, 4.9, 32.01], [-5.0, 4.81, 30.08], [-5.63, 3.09, 30.12], [0.67, 2.22, 30.21], [-0.48, 0.28, 27.74], [-4.96, 5.0, 28.12], [-4.66, 4.72, 26.22], [-5.56, 3.14, 26.3], [-5.96, 5.48, 25.08], [1.04, 3.89, 43.55], [-2.87, 8.49, 43.6], [-3.17, 8.44, 41.77], [-3.77, 6.66, 41.74], [2.49, 5.85, 41.74], [1.17, 3.93, 39.73], [-2.87, 8.49, 39.76], [-3.17, 8.44, 37.84], [-3.8, 6.67, 37.84], [2.48, 5.8, 37.84], [1.2, 3.92, 35.9], [-2.88, 8.5, 35.9], [-3.17, 8.44, 33.96], [-3.8, 6.67, 33.96], [2.48, 5.8, 33.96], [1.2, 3.92, 32.02], [-2.88, 8.5, 32.01], [-3.2, 8.5, 30.1], [-3.84, 6.71, 30.08], [2.43, 5.8, 30.12], [1.4, 3.85, 28.28], [-3.02, 8.64, 28.16], [-3.01, 8.22, 26.27], [-3.93, 6.73, 26.47], [2.13, 5.8, 25.86], [-0.76, 9.28, 43.55], [-1.07, 3.1, 43.6], [-1.38, 3.04, 41.77], [-1.98, 1.26, 41.74], [-2.91, 4.06, 41.74], [-4.23, 2.13, 39.73], [-1.07, 3.1, 39.76], [-1.37, 3.05, 37.84], [-2.0, 1.28, 37.84], [-2.92, 4.0, 37.84], [-4.2, 2.12, 35.9], [-1.09, 3.1, 35.9], [-1.37, 3.05, 33.96], [-2.0, 1.28, 33.96], [-2.92, 4.0, 33.96], [-4.2, 2.12, 32.02], [-1.09, 3.1, 32.01], [-1.34, 2.94, 30.07], [-2.05, 1.29, 30.18], [-2.9, 3.98, 29.96], [-0.58, 9.26, 28.08], [-0.88, 2.74, 28.14], [-1.36, 3.17, 26.33], [-1.62, 1.43, 25.73], [-2.95, 3.9, 26.69], [-2.56, 5.68, 43.55], [0.73, 6.69, 43.6], [0.42, 6.64, 41.77], [-0.18, 4.86, 41.74], [-1.11, 7.65, 41.74], [-2.43, 5.73, 39.73], [0.73, 6.7, 39.76], [0.42, 6.64, 37.84], [-0.2, 4.87, 37.84], [-1.12, 7.6, 37.84], [-2.4, 5.72, 35.9], [0.71, 6.7, 35.9], [0.42, 6.64, 33.96], [-0.2, 4.87, 33.96], [-1.12, 7.6, 33.96], [-2.4, 5.72, 32.02], [0.71, 6.7, 32.01], [0.46, 6.66, 30.05], [-0.21, 4.92, 29.98], [-1.14, 7.58, 30.04], [-2.3, 5.75, 28.35], [0.76, 6.88, 28.09], [0.33, 6.39, 26.25], [-0.32, 4.82, 26.72], [-1.29, 7.53, 26.3]], "largest_force_eV_per_A": 0.041}, "notes_on_the_results": {"warnings": ["The interface has rearranged, moving an atom of O in ZrO₂ by 2.1 Å and an atom of O in PbTiO₃ by 1.3 Å. The work includes that, and another search could end elsewhere."]}, "run_times": ["structure search with the learned potential PET-MAD and D3 (205 atoms): 549 s on 16 vCPUs (Intel Xeon).", "r²SCAN+rVV10 potentials and edges of a bulk crystal in our DFT code, 2 runs (5 to 6 atoms): 4 s each on 16 vCPUs (AMD EPYC).", "HSE06 band edges of a bulk crystal in our DFT code, 2 runs (5 to 6 atoms): 6 to 10 s each on 16 vCPUs (AMD EPYC).", "r²SCAN+rVV10 relaxation of a slab in our DFT code, 5 runs (100 to 205 atoms): 47 to 1,937 s each on 16 vCPUs (AMD EPYC, Intel Xeon).", "r²SCAN+rVV10 single point of a slab in our DFT code, 2 runs (205 atoms): 162 to 258 s each on 60 vCPUs (AMD EPYC).", "r²SCAN+rVV10 single point of a slab in our DFT code, 3 runs (100 to 105 atoms): 80 to 156 s each on 16 vCPUs (AMD EPYC, Intel Xeon)."]}